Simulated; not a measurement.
{"property": "nucleation of a metal on a surface: a small cluster, flat against heaped", "metal": "Al", "atoms": 4, "substrate": "bare GaN(10-10)", "series": ["Al clusters on bare GaN(10-10), by the number of atoms", "Clusters of 4 atoms on bare GaN(10-10), by the metal", "Clusters of 4 Al atoms, by the substrate"], "slab": "The slab was cut from the bulk crystal, with 4 bilayers and a bare, relaxed back. The lowest 2 are held. Its cell has 96 atoms.", "method": "Plane-wave PAW DFT, with a dipole correction, a 2×2 k-mesh and 0.03 eV of Gaussian smearing, from which the energies are extrapolated to none. r²SCAN+rVV10 (cutoff 510 eV) chose the structures. PBEsol (510 eV) and rev-vdW-DF2 (510 eV) relaxed those again wherever they give a value, with no wider search. All are on r²SCAN+rVV10's lattice. HSE06+D3(BJ) (510 eV) gives single points on r²SCAN+rVV10's structures. In the DFT code each final energy had a search for lower electronic states with collinear spins, which doesn't try every magnetic order. There is no spin–orbit, zero-point or thermal term, and no vibrations were calculated. The free atom is in each method's lowest state, which needn't be the real atom's.", "search": "The learned potentials PET-MAD-S v1.6.0 and PET-OMat-S v1.0.0 (with D3) and a third one relaxed 490 random, grown and altered starts, and any that split or came within 4.3 Å of its periodic image was dropped. r²SCAN+rVV10 at 450 eV on a 1×1 k-mesh shifted off Γ began to relax 18 of their low structures, and went on with 6, of which 2 had the full settings. A potential also chose some of the relaxations' steps, but every structure here ends on DFT's own forces (at most 0.06 eV/Å, or 0.08 in the other relaxed methods).", "definitions": "A cluster is heaped if an atom sits on top of others, or stands over 1.2 Å above one and clearly further from the slab, so an upright one counts. Any other is called flat, and can be tilted, puckered or even three-dimensional. Either may be a saddle. One under which a bond of the slab has parted counts apart, as reacted. Reactions, alloying and defects weren't searched for. But for their difference, the energies are of the lower of flat and heaped, and a positive binding is a gain.", "known_errors": "This method missed our own marks against measurements. In r²SCAN+rVV10, dimers' binding on metals had a median error of 47% (0.09 eV; always guessing the measured median gives 34%), too strong in 6 of 14, with the right sign in 10 of 11 changes over 0.1 eV. Lone atoms' binding, nearly all on metals, had a median error of 26% (0.53 eV; always guessing the measured median gives 15%), too strong in 21 of 26, with the right sign in 48 of 62 changes over 0.1 eV. Whether the flat cluster of six is the lower gave the observed wetting in 50 of 59 pairs, and wrongly said 'wets' in 9 and 'does not wet' in 0, while guessing that metals alone are wetted gets 50. No nitride, silica or passivated face was among these. A search of twice the effort from another seed, on 25 random pairs of this sort, ended over 0.1 eV lower for 8 of 129 structures and as much higher for 1 (by at most 1.2 eV, or 11% of that one's binding against free atoms). It found 6 forms that the first hadn't, and missed 3. With a denser mesh (and a metal one layer thicker) or a wider sheet, the binding per atom of 12 clusters of four against free atoms moved by at most 0.09 eV (2%). Heaped less flat moved by at most 0.11 eV (10% of its mean size), but for one case whose new search missed the lowest heap, by 2.0 eV.", "doubts": ["Some of these results are doubtful; see the notes after them."], "energies_eV": {"heaped less flat, for the whole cluster (positive if flat is lower)": {"r²SCAN+rVV10": 1.94, "PBEsol": 1.76, "rev-vdW-DF2": 1.92, "HSE06+D3(BJ)": 1.97}, "binding per atom, against lone adatoms": {"r²SCAN+rVV10": 0.59, "PBEsol": 0.68, "rev-vdW-DF2": 0.54, "HSE06+D3(BJ)": 0.63}, "binding of the last atom, against a lone adatom": {"r²SCAN+rVV10": 1.09, "PBEsol": 1.17, "rev-vdW-DF2": 1.0}, "energy per atom over the bulk metal": {"r²SCAN+rVV10": 0.06, "PBEsol": 0.17, "rev-vdW-DF2": -0.09}, "binding per atom, against free atoms": {"r²SCAN+rVV10": 3.68, "PBEsol": 3.64, "rev-vdW-DF2": 3.44, "HSE06+D3(BJ)": 3.67}, "binding against two clusters, of 2 and 2 atoms": {"r²SCAN+rVV10": 1.12, "PBEsol": 1.11, "rev-vdW-DF2": 0.94, "HSE06+D3(BJ)": 1.18}}, "agreement_on_the_sign": {"heaped less flat, for the whole cluster (positive if flat is lower)": "all 4 methods agree", "binding per atom, against lone adatoms": "all 4 methods agree"}, "structures_in_r²SCAN+rVV10": {"surface_cell_ang": [[10.85, 0.0], [-4.94, 9.09]], "flat": {"shape": "a line", "raised_atoms": 0, "distances_between_neighbours_ang": [2.74, 2.74, 2.77], "each_atom's_nearest_in_the_slab_ang": ["N 1.92", "N 1.95", "N 1.95", "N 1.92"], "heights_over_the_clean_slab's_highest_atom_but_H_ang": [1.55, 1.67, 1.67, 1.55], "largest_move_of_a_slab_atom_but_H_ang": 0.51, "bader_charge_e": 3.54, "atoms'_Hirshfeld_moments_muB": [0.1, 0.2, -0.2, -0.1], "moment_of_the_cell_muB": 0.0, "highest_filled_and_lowest_empty_level_on_the_mesh_from_the_vacuum_eV": [-4.43, -3.65], "binding_within_the_cluster_lifted_off_and_frozen_eV": 4.74, "binding_of_that_frozen_cluster_to_the_slab_eV": 9.99, "distance_to_its_periodic_image_ang": 5.3, "atoms_from_its_middle_ang": ["Al 3.53 2.10 -0.06", "Al 1.29 0.53 0.06", "Al -1.14 -0.80 0.06", "Al -3.68 -1.82 -0.06"], "nearest_slab_atoms_ang": ["N -3.63 -3.14 -1.46", "N 4.61 1.33 -1.46", "N -0.85 -1.71 -1.63", "N 1.90 -0.22 -1.63", "Ga 3.19 4.20 -1.37", "Ga -5.26 -0.38 -1.37", "Ga 3.00 1.14 -2.57", "Ga -2.59 -1.90 -2.57", "Ga 0.38 2.67 -1.57", "Ga -2.44 1.14 -1.57", "N 2.11 2.86 -2.49", "N -3.55 -0.21 -2.49", "Ga 0.20 -0.37 -2.59", "Ga 5.82 2.61 -2.38", "Ga -5.36 -3.45 -2.38", "N -0.71 1.31 -2.53"]}, "heaped": {"shape": "three-dimensional", "raised_atoms": 1, "distances_between_neighbours_ang": [2.46, 2.56, 2.68, 2.8, 2.82, 2.85], "each_atom's_nearest_in_the_slab_ang": ["N 4.24", "N 1.91", "N 1.84", "Ga 2.49"], "heights_over_the_clean_slab's_highest_atom_but_H_ang": [3.92, 1.56, 1.8, 2.47], "largest_move_of_a_slab_atom_but_H_ang": 0.47, "bader_charge_e": 2.25, "atoms'_Hirshfeld_moments_muB": [0.0, 0.0, 0.0, 0.0], "moment_of_the_cell_muB": 0.0, "highest_filled_and_lowest_empty_level_on_the_mesh_from_the_vacuum_eV": [-4.7, -3.71], "binding_within_the_cluster_lifted_off_and_frozen_eV": 6.12, "binding_of_that_frozen_cluster_to_the_slab_eV": 6.67, "distance_to_its_periodic_image_ang": 7.8, "atoms_from_its_middle_ang": ["Al 0.02 0.47 1.48", "Al -1.52 0.41 -0.88", "Al 1.25 0.76 -0.64", "Al 0.25 -1.63 0.03"], "nearest_slab_atoms_ang": ["N 1.62 0.80 -2.44", "N -1.22 -0.66 -2.43", "Ga -0.29 -2.44 -2.26", "Ga -2.79 2.15 -2.23", "Ga -0.13 0.61 -3.40", "Ga 2.48 -0.89 -2.69", "Ga -2.93 -0.91 -3.32", "N -1.02 2.30 -3.33", "Ga 2.74 2.16 -3.30"]}}, "states_in_HSE06+D3(BJ)": {"flat": {"moment_of_the_cell_muB": 0.0, "highest_filled_and_lowest_empty_level_on_the_mesh_from_the_vacuum_eV": [-4.53, -3.39]}, "heaped": {"moment_of_the_cell_muB": 0.0, "highest_filled_and_lowest_empty_level_on_the_mesh_from_the_vacuum_eV": [-4.89, -3.47]}, "clean slab": {"band_edges_from_the_vacuum_on_a_2x2_mesh_through_Gamma_eV": [-6.27, -3.46]}, "D3's_part_of_heaped_less_flat_which_can_jump_with_coordination_eV": 0.25}, "lone_adatom": {"binding_against_the_free_atom_eV": {"r²SCAN+rVV10": 3.09, "PBEsol": 2.95, "rev-vdW-DF2": 2.9, "HSE06+D3(BJ)": 3.04}, "in_r²SCAN+rVV10": {"each_atom's_nearest_in_the_slab_ang": ["N 1.90"], "heights_over_the_clean_slab's_highest_atom_but_H_ang": [1.66], "largest_move_of_a_slab_atom_but_H_ang": 0.45, "bader_charge_e": 0.93, "atoms'_Hirshfeld_moments_muB": [0.6], "moment_of_the_cell_muB": 1.0, "highest_filled_and_lowest_empty_level_on_the_mesh_from_the_vacuum_eV": [-4.51, -3.88]}}, "free_atom's_unpaired_electrons": {"r²SCAN+rVV10": 1.0, "PBEsol": 1.0, "rev-vdW-DF2": 1.0, "HSE06+D3(BJ)": 1.0}, "bulk_metal_cohesive_energy_eV": {"r²SCAN+rVV10": 3.74, "PBEsol": 3.81, "rev-vdW-DF2": 3.35}, "clean_slab_in_r²SCAN+rVV10": {"band_edges_from_the_vacuum_on_a_2x2_mesh_through_Gamma_eV": [-5.87, -3.91]}, "other_runs": "Those of the lone adatom, the clean slab and the other references are in this pair's record of two atoms, and each smaller cluster's in its own.", "notes_on_the_results": {"doubts": ["The lone adatom is only metastable. A separate search found one that stretches or opens a bond of the surface, and is more strongly bound by 1.69 eV in r²SCAN+rVV10 (35% of its binding).", "The program questioned the state or energy of the flat cluster of 3 in r²SCAN+rVV10 (unconfirmed_state), the flat cluster in r²SCAN+rVV10 (unconfirmed_state), the flat cluster in rev-vdW-DF2 (unconfirmed_state) and the flat cluster in HSE06+D3(BJ) (unconfirmed_state)."]}, "run_times": ["relaxations with a learned potential, and not DFT, 5 runs (100 atoms): 1 to 12 s each on one shared H100.", "search for a cluster's structures on the learned potential PET-MAD-S v1.6.0 (100 atoms): 473 s on 8 vCPUs (AMD EPYC).", "search for a cluster's structures on the learned potential PET-OMat-S v1.0.0 (100 atoms): 595 s on 8 vCPUs (AMD EPYC).", "r²SCAN+rVV10 points of a first look at a cluster, in the DFT code, 8 runs (100 atoms): 119 to 206 s each on 8 vCPUs (AMD EPYC 9755, Intel Xeon).", "r²SCAN+rVV10 points of a first look at a cluster (first steps chosen on PET-MAD-S v1.6.0, corrected to them), in the DFT code, 6 runs (100 atoms): 162 to 525 s each on 8 vCPUs (AMD EPYC 9755).", "r²SCAN+rVV10 points of a first look at a cluster (first steps chosen on PET-OMat-S v1.0.0, corrected to them), in the DFT code, 4 runs (100 atoms): 199 to 406 s each on 8 vCPUs (AMD EPYC 9755).", "r²SCAN+rVV10 points that relax a cluster, in the DFT code, 3 runs (100 atoms): 31 to 76 s each on 8 vCPUs (AMD EPYC 9755, Intel Xeon).", "r²SCAN+rVV10 points that relax a cluster (first steps chosen on PET-OMat-S v1.0.0, corrected to them), in the DFT code (100 atoms): 110 s on 8 vCPUs (AMD EPYC 9755).", "r²SCAN+rVV10 points that relax a cluster (first steps chosen on PET-MAD-S v1.6.0, corrected to them), in the DFT code (100 atoms): 55 s on 8 vCPUs (AMD EPYC 9755).", "r²SCAN+rVV10 points that relax a cluster, with the search for lower states, in the DFT code, 2 runs (100 atoms): 191 to 654 s each on 16 vCPUs (AMD EPYC).", "PBEsol points that relax a cluster, with the search for lower states, in the DFT code, 2 runs (100 atoms): 128 to 594 s each on 16 vCPUs (AMD EPYC, Intel Xeon).", "rev-vdW-DF2 points that relax a cluster, with the search for lower states, in the DFT code, 2 runs (100 atoms): 248 to 1,255 s each on 16 vCPUs (Intel Xeon).", "HSE06+D3(BJ) single point of a cluster on its slab, with the search for lower states, in the DFT code, 2 runs (100 atoms): 1,737 to 2,833 s each on 32 vCPUs (AMD EPYC 9755, Intel Xeon).", "r²SCAN+rVV10 single points of a cluster lifted off its slab, with the search for lower states, in the DFT code, 2 runs (4 atoms): 310 to 1,005 s each on 8 vCPUs (AMD EPYC 9755)."]}